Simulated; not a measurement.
{"formula": "CaPtGeSi", "space_group": "Cmcm", "property": "Bader charges", "method": {"name": "r²SCAN, with Bader's analysis of the density", "program": "our DFT code", "known_error": "In our tests on over 100 crystals, our DFT code's and VASP's mean charges of an element differed by 0.01 e in the median, and by about 0.3 e at most, in perchlorates, where our DFT code's match a calculation with all the electrons."}, "notes": ["A Bader charge is not an oxidation state: in a salt it's usually smaller, and in an alloy it also counts how the atoms share the space.", "Our own script averages the atoms' charges, and gives any maximum of the density on a bond between two like atoms of a non-metal or metalloid to those atoms.", "Electrons between the atoms, as in an electride, count as an atom's unless the density has a maximum there.", "The values leave out spin–orbit coupling."], "values": {"mean_charges_e": {"Ca": 1.42, "Pt": -1.98, "Ge": -0.55, "Si": 1.1}, "mean_basin_volumes_Å3": {"Ca": 13.7, "Pt": 26.5, "Ge": 25.4, "Si": 11.9}}, "structure": {"cell": {"a": 4.268, "b": 17.722, "c": 4.095}, "sites": [["Ca", "4c", 0, 0.1076, 0.25], ["Pt", "4c", 0, 0.3198, 0.25], ["Ge", "4c", 0, 0.4599, 0.25], ["Si", "4c", 0, 0.7519, 0.25]], "relaxed_in": "r²SCAN", "starting_structure": "a guess, made by putting other elements into another crystal's structure, and relaxing or resizing it with learned potentials"}, "ground_state": {"method": "r²SCAN", "program": "our DFT code", "energy_above_hull_meV_per_atom": 0, "magnetic_order": "none"}, "run_times": {"this_property": ["Our DFT code, r²SCAN single point with Bader charges (8 atoms, 540 k-points): 31 s on 4 vCPUs (AMD EPYC)."]}}